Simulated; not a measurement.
{"title": "Diffusion of Br through WC, as an interstitial", "series": ["Br in conducting carbides, between the sites", "Light impurities in WC, between the sites"], "method": "Plane-wave PAW DFT in VASP 6.6.1, in a neutral periodic cell of the ideal crystal, of fixed size, with no spin–orbit coupling. The supercells have no spin, though PBEsol tested the guest's main structures for a moment. The learned potentials PET-OMat-S 1.0 and PET-MAD-S 1.6 proposed structures and shaped the optimiser's steps, and give none of the values. r²SCAN relaxed them with quicker settings: a coarse 2×2×2 k-mesh, a smearing of 0.2 eV, a cutoff of 400 eV, and softer PAW datasets, some with fewer semicore shells. Those also gave the guest's force constants, by central differences with the host held still. Its final energies are single points at 500 eV, with the recommended or harder datasets, on a 5×5×5 mesh in the coarse mesh's density (Harris's energy), extrapolated from a smearing of 0.1 eV to none. For those each structure was given any symmetry that it had within 0.1 Å, and stretched to those datasets' lattice, which was relaxed at 800 eV. r²SCAN+rVV10, PBEsol and RPBE gave single points at those structures on the coarse mesh, stretched to each one's own lattice (for r²SCAN+rVV10 only to first order, by the pressure), and take r²SCAN's correction for the mesh and its force constants. Each relaxed its own gases and elements.", "search": "Between them the potentials found 29 forms and tried 234 paths. r²SCAN's runs on those that could matter numbered 49 for single points, 3 for relaxations and 7 for searches for saddles. Each new saddle that converged was followed down to its ends. Twenty random cases were searched again, harder and from another seed but with the same potentials. They gave no path that was over 0.02 eV (1%) lower. The guest may push out a host atom that stays near, but the crystal has no other defect. In a real film, grain boundaries are often much faster than the lattice.", "definitions": "A migration barrier is the highest saddle of the lowest path found on which the guest can travel without end in those directions, over its lowest form. Directions are on the conventional cell's three axes. The diffusivity is a lone interstitial's, from harmonic transition-state theory for each hop found, summed over the crystal's network of them. It counts only the guest's own vibrations, and leaves out the host's, tunnelling, recrossing, expansion, melting and changes of phase. The theory fails where a barrier is under a few kT, and an error of 0.1 eV is 0.75 decades at 400 °C. The activation energy and D₀ are those of the tangent to ln D against 1/kT. The permeability is the interstitials' steady flux times a film's thickness, with 1 bar of each named gas on one side and no guest on the other. It assumes a dilute solution, surfaces in equilibrium with the gases, and that no compound of the guest forms, so under a reactive gas it's only a coefficient, to be scaled down to the guest's real activity. A relaxation volume is the defect's swelling of the crystal at a fixed shape: the rise in the cell's pressure times its volume, over the bulk modulus for an even scaling of the perfect crystal. A free crystal's can differ much where the crystal is anisotropic or its atoms shift under pressure, and a small one even in sign. The strain energy is roughly what the even swelling would release, and hasn't been taken off.", "known_errors": "We found no sound measurement for this sort of guest and host, so these values are unchecked. In tests, a still finer mesh moved barriers by up to 0.04 eV (3%) in eight cases, harder datasets at 600 eV by up to 0.01 eV (1%) in six, and a self-consistent density by as much in five. The fine mesh's own correction can be 0.2 eV (about 10%), so the path that the coarse one chose may not be quite the lowest. The cell's size wasn't tested. Relaxation volumes come from the coarse mesh, and were up to 12% off for five interstitials, and probably about 20% for copper's vacancy, though one doubtful test gave 50%. A hop that seemed to lie well under the highest had only one single point, which can miss its top.", "doubts": ["Some of these results are doubtful; see the notes after them."], "host": {"name": "WC", "structure": "WC type", "space_group": "P-6m2 (187)", "r²SCAN lattice constants, Å": [2.917, 2.917, 2.839], "r²SCAN bulk modulus, under a uniform stretch with no relaxation, GPa": 405, "supercell": "128 sites, about 11 Å or more from their images", "formation energy, eV per atom": {"r²SCAN": -0.21, "r²SCAN+rVV10": -0.21, "PBEsol": -0.23, "RPBE": -0.19}, "r²SCAN mean Bader charges, e": {"W": 1.43, "C": -1.43}}, "traps": "In r²SCAN, the C vacancy binds this guest by 7.57 eV. In r²SCAN, the W vacancy binds this guest by 7.73 eV. With vacancies in equilibrium, r²SCAN has at most about 10^-37 of the guests as interstitials at 400 °C. So a measured diffusivity would be that much lower, unless the guest moves faster with vacancies, which wasn't calculated. Such traps lower the effective diffusivity, but not the steady permeation by interstitials.", "values": {"migration barrier within the (0 0 1) plane, eV": {"static": {"r²SCAN": 6.42, "r²SCAN+rVV10": 6.43, "PBEsol": 5.97, "RPBE": 5.94}, "with zero-point energies": {"r²SCAN": 6.41, "r²SCAN+rVV10": 6.42, "PBEsol": 5.96, "RPBE": 5.92}}, "migration barrier in all three dimensions, eV": {"static": {"r²SCAN": 6.5, "r²SCAN+rVV10": 6.51, "PBEsol": 6.35, "RPBE": 6.1}, "with zero-point energies": {"r²SCAN": 6.49, "r²SCAN+rVV10": 6.51, "PBEsol": 6.34, "RPBE": 6.09}}, "agreement": "r²SCAN, r²SCAN+rVV10, PBEsol and RPBE put the lowest static barrier from 5.94 to 6.43 eV, a spread of 8% of r²SCAN's value.", "diffusivity in the fastest direction": {"direction, in r²SCAN at 400 °C": "within the (0 0 1) plane", "log₁₀ D, with D in m²/s": {"100 °C": {"r²SCAN": -93.7, "r²SCAN+rVV10": -93.8, "PBEsol": -87.6, "RPBE": -87.1}, "400 °C": {"r²SCAN": -55.0, "r²SCAN+rVV10": -55.1, "PBEsol": -51.6, "RPBE": -51.4}, "800 °C": {"r²SCAN": -37.1, "r²SCAN+rVV10": -37.2, "PBEsol": -35.0, "RPBE": -34.9}}, "activation energy at 400 °C, eV": {"r²SCAN": 6.42, "r²SCAN+rVV10": 6.43, "PBEsol": 5.96, "RPBE": 5.93}, "log₁₀ D₀ at 400 °C, with D₀ in m²/s": {"r²SCAN": -7.0, "r²SCAN+rVV10": -7.0, "PBEsol": -7.0, "RPBE": -7.0}}, "diffusivity in the slowest direction": {"direction, in r²SCAN at 400 °C": "along [0 0 1]", "log₁₀ D, with D in m²/s": {"100 °C": {"r²SCAN": -94.8, "r²SCAN+rVV10": -95.0, "PBEsol": -92.8, "RPBE": -89.5}, "400 °C": {"r²SCAN": -55.8, "r²SCAN+rVV10": -55.9, "PBEsol": -54.6, "RPBE": -52.8}, "800 °C": {"r²SCAN": -37.7, "r²SCAN+rVV10": -37.8, "PBEsol": -36.9, "RPBE": -35.8}}, "activation energy at 400 °C, eV": {"r²SCAN": 6.48, "r²SCAN+rVV10": 6.5, "PBEsol": 6.34, "RPBE": 6.09}, "log₁₀ D₀ at 400 °C, with D₀ in m²/s": {"r²SCAN": -7.2, "r²SCAN+rVV10": -7.2, "PBEsol": -7.2, "RPBE": -7.2}}, "log₁₀ of the permeability in the fastest direction, in atoms m⁻¹ s⁻¹": {"under Br₂": {"100 °C": {"r²SCAN": -216.6, "r²SCAN+rVV10": -214.5, "PBEsol": -203.1, "RPBE": -210.7}, "400 °C": {"r²SCAN": -112.4, "r²SCAN+rVV10": -111.3, "PBEsol": -105.0, "RPBE": -109.2}, "800 °C": {"r²SCAN": -64.0, "r²SCAN+rVV10": -63.3, "PBEsol": -59.4, "RPBE": -62.0}}, "under HBr and H₂": {"100 °C": {"r²SCAN": -224.3, "r²SCAN+rVV10": -222.1, "PBEsol": -210.6, "RPBE": -217.5}, "400 °C": {"r²SCAN": -116.9, "r²SCAN+rVV10": -115.7, "PBEsol": -109.3, "RPBE": -113.2}, "800 °C": {"r²SCAN": -67.0, "r²SCAN+rVV10": -66.2, "PBEsol": -62.3, "RPBE": -64.7}}}}, "the lowest form, in r²SCAN": {"form": "The guest is on a site of C, 0.07 Å from its centre. Site with no atom of its own within 0.7 Å: C (2.8 Å from the guest). An atom of C (2.8 Å from the guest) lies off the sites, or shares one. An atom of C (2.8 Å from the guest) lies off the sites, or shares one.", "guest's nearest atoms' distances, Å": {"W": [2.38, 2.38, 2.4, 2.4, 2.4, 2.4], "C": [2.82, 2.82, 2.9, 2.93, 2.93, 2.97, 2.97, 2.98, 2.98]}, "guest's Bader charge, e": -0.64, "guest's Bader volume, Å³": 13.9, "quanta of the guest's vibrations, meV": [37, 39, 40], "relaxation volume, Å³": 20.4, "strain energy of the fixed cell, eV": 0.39, "atoms around the guest (x y z from it, Å)": "W -1.57 0.86 -1.56; W 1.57 0.86 -1.56; W -1.72 0.91 1.40; W 1.72 0.91 1.40; W 0.00 -1.93 1.43; W 0.00 -1.83 -1.56; C -0.65 -0.22 2.74; C 0.65 -0.22 2.74; C 0.00 -0.04 -2.90; C -1.49 2.52 -0.08; C 1.49 2.52 -0.08; C -2.97 -0.03 -0.08; C 2.97 -0.03 -0.08; C -1.46 -2.59 -0.06; C 1.46 -2.59 -0.06"}, "the highest saddle for travel within the (0 0 1) plane, in r²SCAN": {"on a hop in which": "the guest moves 2.91 Å, an atom of C moves 2.03 Å and an atom of C moves 2.03 Å", "form": "The guest lies 1.56 Å from the nearest site, which is one of C. Sites with no atom of their own within 0.7 Å: C (1.6 Å from the guest), C (1.7 Å from the guest). An atom of C (2.3 Å from the guest) lies off the sites, or shares one. An atom of C (2.4 Å from the guest) lies off the sites, or shares one.", "guest's nearest atoms' distances, Å": {"C": [2.17, 2.3, 2.39], "W": [2.35, 2.35, 2.38, 2.38, 2.42, 2.42]}, "guest's Bader charge, e": -0.66, "guest's Bader volume, Å³": 13.2, "quanta of the guest's vibrations, meV": [32, 34, 49], "relaxation volume, Å³": 21.7, "strain energy of the fixed cell, eV": 0.44, "atoms around the guest (x y z from it, Å)": "C -0.06 -2.17 0.00; C -1.59 1.66 0.00; W -0.06 1.82 -1.48; W -0.06 1.82 1.48; W 1.45 -1.17 -1.48; W 1.45 -1.17 1.48; C 1.51 1.85 0.00; W -1.55 -1.15 -1.46; W -1.55 -1.15 1.46; C 1.40 0.69 2.83; C 1.40 0.69 -2.83; C -1.51 0.70 2.83; C -1.51 0.70 -2.83; C 2.86 -1.87 0.00; C -0.06 -1.91 2.86; C -0.06 -1.91 -2.86"}, "the highest saddle for travel in all three dimensions, in r²SCAN": {"on a hop in which": "an atom of C moves 2.19 Å and the guest moves 1.96 Å", "form": "The guest lies 1.69 Å from the nearest site, which is one of W.", "guest's nearest atoms' distances, Å": {"C": [2.09, 2.09, 2.2], "W": [2.17, 2.22, 2.22, 2.59]}, "guest's Bader charge, e": -0.28, "guest's Bader volume, Å³": 11.6, "quanta of the guest's vibrations, meV": [28, 48, 52], "relaxation volume, Å³": 23.3, "strain energy of the fixed cell, eV": 0.51, "atoms around the guest (x y z from it, Å)": "C 0.40 -1.89 0.79; C -1.44 1.30 0.79; W -1.72 -0.99 -0.87; C 1.78 1.02 0.80; W 1.87 -0.93 -0.74; W 0.13 2.09 -0.74; W -1.31 -0.76 2.09; C 0.13 -1.67 -2.16; C -1.38 0.95 -2.16; C 1.61 0.93 -2.13; W 1.67 -0.78 2.16; W 0.16 1.84 2.16; C -2.83 -1.64 0.73; W 0.14 -3.33 -0.74; W -2.82 1.79 -0.74"}, "path": {"about": "These hops can be repeated without end, with any steps between forms that differ by under 0.35 Å, which are taken to have no barrier and aren't listed. Energies here are r²SCAN's with the quicker settings, which can be 0.1 eV or more off, over form A, which is the lowest. A form with no energy wasn't fully relaxed in DFT, and its shape may be a learned potential's.", "forms": {"A": {"energy, eV": 0.0, "form": "The guest is on a site of C, 0.07 Å from its centre. Site with no atom of its own within 0.7 Å: C (2.8 Å from the guest). An atom of C (2.8 Å from the guest) lies off the sites, or shares one. An atom of C (2.8 Å from the guest) lies off the sites, or shares one.", "guest's nearest atoms' distances, Å": {"W": [2.38, 2.38, 2.4, 2.4, 2.4, 2.4], "C": [2.82, 2.82, 2.9, 2.93, 2.93, 2.97, 2.97, 2.98, 2.98]}}, "B": {"energy, eV": null, "form": "The guest is on a site of C, 0.26 Å from its centre. An atom of C (2.3 Å from the guest) lies off the sites, or shares one.", "guest's nearest atoms' distances, Å": {"W": [2.27, 2.27, 2.42, 2.42, 2.42, 2.43], "C": [2.3, 2.77, 2.77, 2.86, 2.86, 2.94, 2.94]}}}, "hops": [{"from": "A", "to": "B", "top, eV": null, "note": "No saddle was shown to join these forms. The path is a learned potential's or a straight one, which DFT checked only by single points."}, {"from": "B", "to": "B", "in which": "the guest moves 2.91 Å, an atom of C moves 2.03 Å and an atom of C moves 2.03 Å", "top, eV": 6.41}, {"from": "B", "to": "A", "top, eV": null, "note": "No saddle was shown to join these forms. The path is a learned potential's or a straight one, which DFT checked only by single points."}]}, "notes_on_the_results": {"doubts": ["The fixed cell holds 0.39 eV of strain with the lowest interstitial, and in a larger one its energy would probably be lower by half of that or more.", "The fixed cell holds 0.44 eV of strain with the highest saddle, and in a larger one its energy would probably be lower by half of that or more.", "The fixed cell holds 0.51 eV of strain with the highest saddle of a further direction, and in a larger one its energy would probably be lower by half of that or more.", "At a limiting saddle it's mostly the host's atoms that move, so its prefactor assumes a quantum of 20 meV for them.", "So high a barrier has many rival paths, and may be too high."]}, "run_times": ["a perfect crystal, relaxed in r²SCAN in VASP, 4 runs (1 to 2 atoms): 68 to 289 s each on 32 vCPUs (AMD EPYC, Intel Xeon).", "a perfect crystal, relaxed in PBEsol in VASP, 3 runs (1 to 2 atoms): 49 to 114 s each on 32 vCPUs (AMD EPYC).", "a perfect crystal, relaxed in RPBE in VASP, 3 runs (1 to 2 atoms): 35 to 168 s each on 32 vCPUs (AMD EPYC, Intel Xeon).", "a perfect crystal, relaxed in r²SCAN+rVV10 in VASP, 3 runs (1 to 2 atoms): 68 to 114 s each on 32 vCPUs (AMD EPYC).", "a reference gas, relaxed in r²SCAN in VASP, with its vibrations, 3 runs (2 atoms): 171 to 225 s each on 16 vCPUs (AMD EPYC).", "a reference gas, relaxed in PBEsol in VASP, with its vibrations, 3 runs (2 atoms): 78 to 195 s each on 16 vCPUs (AMD EPYC).", "a reference gas, relaxed in RPBE in VASP, with its vibrations, 3 runs (2 atoms): 80 to 177 s each on 16 vCPUs (AMD EPYC).", "a reference gas, relaxed in r²SCAN+rVV10 in VASP, with its vibrations, 3 runs (2 atoms): 389 to 766 s each on 16 vCPUs (AMD EPYC).", "single points in r²SCAN and r²SCAN+rVV10 in VASP, with Bader charges by critic2, and r²SCAN's levels on the fine mesh, 5 runs (128 to 129 atoms): 3,180 to 7,519 s each on 32 vCPUs (AMD EPYC, Intel Xeon).", "a PBEsol single point in VASP, on the coarse mesh, 5 runs (128 to 129 atoms): 781 to 1,089 s each on 16 vCPUs (AMD EPYC, Intel Xeon).", "a RPBE single point in VASP, on the coarse mesh, 5 runs (128 to 129 atoms): 1,200 to 1,549 s each on 16 vCPUs (AMD EPYC, Intel Xeon).", "a search for forms and paths with the learned potential PET-OMat-S 1.0, which only proposes structures (129 atoms): 5,347 s on 8 vCPUs (Intel Xeon).", "a search for forms and paths with the learned potential PET-MAD-S 1.6, which only proposes structures (129 atoms): 10,864 s on 8 vCPUs (AMD EPYC).", "the choice of the next runs, with any further paths from the learned potential PET-OMat-S 1.0, 9 runs: 3 to 73 s each on 4 vCPUs (AMD EPYC, Intel Xeon).", "a r²SCAN single point in VASP, to screen a proposed structure, 49 runs (129 atoms): 391 to 2,294 s each on 16 vCPUs (AMD EPYC, Intel Xeon).", "a r²SCAN relaxation in VASP, with the guest's force constants, 3 runs (129 atoms): 1,423 to 3,489 s each on 32 vCPUs (AMD EPYC).", "a r²SCAN search for a saddle in VASP, with the guest's force constants and a descent to its ends, 7 runs (129 atoms): 1,631 to 11,629 s each on 32 vCPUs (AMD EPYC, Intel Xeon).", "PBEsol single points in VASP, with and without spin, 2 runs (129 atoms): 2,474 to 2,500 s each on 16 vCPUs (AMD EPYC)."]}